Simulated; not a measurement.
{"series": "Adsorption of the compounds M(NMe2)4 on bare rutile SnO₂(110)", "what_changes": "the central atom M", "about": "These values are gathered from the members' own records, and the series may have further members that aren't given here. A pair of members is compared in the methods that have both. The methods disagree on it if two put it in opposite orders, each by more than any stated margin, and it's otherwise too close to tell if one is within that margin. Signs are counted likewise. A percentage is null where the mean size is within the margin. Agreement between methods doesn't show that they're right.", "quantities": [{"quantity": "adsorption energy, in eV", "methods_and_checks": ["Plane-wave PAW DFT, with one adsorbate in a periodic slab's cell. A learned potential proposed the poses, r²SCAN+rVV10 relaxed the best, and the other functionals took its lowest structure, which they relaxed again on metals and left as it was elsewhere, so another form may be lower in them. Each value is for the lowest structure found in which the adsorbate stays whole, counted from the clean slab and the free adsorbate, and is negative for binding. A member that reacted in every start, or in effect in its lowest structure, is missing. Reactions weren't searched for and no barrier was calculated, so a member with no remark on a lower product may be only metastable too. Members can also differ in their cell, as each one's coverage shows, and unlike surfaces in their slab's thickness and in how fully they're ended."], "members": [{"member": "Ti(NMe2)4", "note": "0.8 per nm²; N bonded to the surface's Sn at 2.29 Å; the search also met a lower product of a reaction, at -3.58 eV in r²SCAN+rVV10; that product may have a partly filled band, so its energy may depend more than usual on the coverage; its class is unchecked against measurements; its own record has a doubt", "r²SCAN+rVV10": -2.65, "rev-vdW-DF2": -1.96, "RPBE-D3": -1.81, "HSE06-D3": -2.63, "ωB97M-V": -2.81}, {"member": "Zr(NMe2)4", "note": "0.8 per nm²; Zr bonded to the surface's O at 2.12 Å; on a denser k-mesh than usual; this state may have a partly filled band, so its energy may depend more than usual on the coverage; its class is unchecked against measurements; its own record has a doubt", "r²SCAN+rVV10": -4.38, "rev-vdW-DF2": -3.86, "RPBE-D3": -3.38}, {"member": "Sn(NMe2)4", "note": "0.8 per nm²; N bonded to the surface's Sn at 2.35 Å; its class is unchecked against measurements", "r²SCAN+rVV10": -3.29, "rev-vdW-DF2": -2.69, "RPBE-D3": -2.37, "HSE06-D3": -3.28, "ωB97M-V": -3.44}, {"member": "Hf(NMe2)4", "note": "0.8 per nm²; Hf bonded to the surface's O at 2.10 Å; on a denser k-mesh than usual; this state may have a partly filled band, so its energy may depend more than usual on the coverage; its class is unchecked against measurements; its own record has a doubt", "r²SCAN+rVV10": -4.32, "rev-vdW-DF2": -3.79, "RPBE-D3": -3.3}], "agreement": {"margin": 0.05, "all methods": {"on_each_member's_sign": {"agree": 4, "disagree": 0}, "on_each_pair's_order": {"agree": 6, "disagree": 0}}, "rev-vdW-DF2 against r²SCAN+rVV10": {"on_each_member's_sign": {"agree": 4, "disagree": 0}, "on_each_pair's_order": {"agree": 6, "disagree": 0}, "mean_difference": 0.585, "mean_absolute_difference_as_percent_of_the_mean_size": 16.0, "mean_absolute_difference_in_changes_between_members_as_percent_of_their_mean_size": 9.3}, "RPBE-D3 against r²SCAN+rVV10": {"on_each_member's_sign": {"agree": 4, "disagree": 0}, "on_each_pair's_order": {"agree": 6, "disagree": 0}, "mean_difference": 0.945, "mean_absolute_difference_as_percent_of_the_mean_size": 25.8, "mean_absolute_difference_in_changes_between_members_as_percent_of_their_mean_size": 10.0}, "HSE06-D3 against r²SCAN+rVV10": {"on_each_member's_sign": {"agree": 2, "disagree": 0}, "on_each_pair's_order": {"agree": 1, "disagree": 0}, "mean_difference": 0.015, "mean_absolute_difference_as_percent_of_the_mean_size": 0.5, "mean_absolute_difference_in_changes_between_members_as_percent_of_their_mean_size": 1.6}, "ωB97M-V against r²SCAN+rVV10": {"on_each_member's_sign": {"agree": 2, "disagree": 0}, "on_each_pair's_order": {"agree": 1, "disagree": 0}, "mean_difference": -0.155, "mean_absolute_difference_as_percent_of_the_mean_size": 5.2, "mean_absolute_difference_in_changes_between_members_as_percent_of_their_mean_size": 1.6}}}]}